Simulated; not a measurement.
{"material": "Pna2₁ ZnSiN₂(010) on R-3c CaCO₃(10-14)", "family": "junctions of semiconductors and insulators", "design": {"substrate": "CaCO3", "film": "ZnSiN2", "fit": 1}, "method": "One abrupt interface between two stoichiometric slabs in vacuum, at 0 K, with the film strained to the substrate. Indices are on the axes of each space group's standard setting. Each crystal was relaxed beforehand in r²SCAN+rVV10 in VASP. The learned potential PET-MAD ranked its faces and endings, and with D3 chose the arrangement, and but for magnetic metals and some other magnets set the film's thinning and inner displacements and each slab's far face, which DFT holds as they are. r²SCAN+rVV10 in our DFT code (PAW, 480 eV, dipole correction) relaxed up to 6 Å on each side of the interface, and the same atoms of each slab alone, for up to three pairs of endings. The values are those of the pair with the highest work of separation less the cost of its two cuts, which is the potential's less what the bare slabs gain in DFT. Band edges are those of the unstrained bulk crystals in HSE06, plus any spin–orbit shift from r²SCAN in VASP, lined up by the atoms' potentials in each slab's middle, and followed to the interface along any field there.", "check_against_measurements": {"summary": "The valence offsets were compared with published measurements on 103 pairs, whatever face was measured, and the conduction offsets on 40, many of them derived from measured gaps. They were 0.91 and 0.93 eV off (root mean square). Half of the valence offsets were within 0.38 eV, but 19 missed by over 1 eV, and the worst by 3.9 eV. Sorted afterwards, those with a face that is said to be made neutral by a partly filled plane, or with a warning of a field, did no better than predicting no change, and those with a gap of over 6 eV were about 1.2 eV off. The work and the dipole are unchecked. About a fifth of the library was added after this comparison: most of its magnets, ordered alloys and semimetals, every crystal of over 24 atoms, and those with Pr, Nd or a noble gas.", "properties": {"valence offset": {"bar": "missed, with a mean error in a change of 0.92 eV, against a bar of 0.35 and 1.76 for predicting no change", "least_change_taken_as_resolved": "0.95 eV"}, "conduction offset": {"bar": "missed, with a mean error in a change of 0.70 eV, against a bar of 0.35 and 1.42 for predicting no change", "least_change_taken_as_resolved": "0.95 eV"}}}, "known_limit": "Our DFT code often warns that a k-mesh, which is shifted off Γ, lacks the crystal's symmetry. For 107 bulk crystals with that warning, the HSE06 gaps were within 0.1 eV of VASP's. Its effect on the slabs is untested.", "warnings": ["Nothing tests how far the two crystals would react in time, or whether this interface could be grown. Other faces, endings or oxygen contents can give very different values."], "caution": "Some of these results are doubtful; see the notes after them.", "substrate": {"formula": "CaCO3", "space_group": "R-3c", "lattice_lengths_A": [5.006, 5.006, 16.782], "face": "(10-14)", "cells_in_the_ending": 1, "outer_planes_before_relaxing": "O₂, Ca₂C₂O₂ at 0.8 Å, O₂ at 1.6 Å", "on_the_relaxed_bare_face": "each element's outermost atom lies at a depth of 0.0 Å for O, 0.7 Å for C and 0.8 Å for Ca", "hse06_gap_eV": 7.13, "r2scan_rvv10_gap_without_spin_orbit_coupling_eV": 5.76, "spin_orbit_coupling_included": false, "bare_ionisation_energy_eV": 7.49, "bare_electron_affinity_eV": 0.36}, "film": {"formula": "ZnSiN2", "space_group": "Pna2_1", "lattice_lengths_A": [5.229, 6.244, 5.019], "face": "(010)", "cells_in_the_ending": 1, "outer_planes_before_relaxing": "ZnSiN, N at 0.3 Å, ZnSiN at 1.7 Å, N at 1.9 Å", "on_the_relaxed_bare_face": "each element's outermost atom lies at a depth of 0.0 Å for N, 0.3 Å for Zn and 0.5 Å for Si", "note": "The lattice lengths are the unstrained crystal's, and the bare levels the strained film's.", "hse06_gap_eV": 4.88, "r2scan_rvv10_gap_without_spin_orbit_coupling_eV": 3.86, "spin_orbit_coupling_included": true, "bare_ionisation_energy_eV": 7.3, "bare_electron_affinity_eV": 2.42}, "fit": "3 cells of ZnSiN₂(010) on 2 of CaCO₃(10-14), with [001] along [1-210], in 80.5 Å² and 264 atoms; the film is strained by +2.6% and −0.2% in the plane and −0.8% along its normal", "values": {"valence_offset_eV": 1.43, "conduction_offset_eV": -0.82, "work_of_separation_J_per_m2": 1.0, "shortest_distance_across_A": 1.79, "interface_dipole_eV": 1.25, "alignment": "straddling (type I), with the lower conduction edge in ZnSiN₂ and the higher valence edge in ZnSiN₂"}, "standard_errors": {}, "definitions": {"valence_offset_eV": "The film's valence edge less the substrate's.", "conduction_offset_eV": "The film's conduction edge less the substrate's.", "work_of_separation_J_per_m2": "The energy to part the interface into two relaxed slabs, with the film still strained.", "shortest_distance_across_A": "The shortest distance between an atom of the substrate and one of the film.", "interface_dipole_eV": "How far joining raises the film's levels against the substrate's, from where a common vacuum level puts them."}, "search": ["the learned potential PET-MAD, with D3's dispersion, relaxed 32 placings of 2 pairs of endings, and has a work of separation of 0.78 J/m² for this one", "CaCO₃ ends, before relaxing and in one cell of its face, in O₂, Ca₂C₂O₂ at 0.8 Å, O₂ at 1.6 Å", "ZnSiN₂ ends, before relaxing and in one cell of its face, in ZnSiN, N at 0.3 Å, ZnSiN at 1.7 Å, N at 1.9 Å"], "other_endings": ["in the same DFT with ZnSiN₂ ending in another arrangement of the same planes, which ranks 0.06 J/m² behind: valence offset +1.22 eV, conduction offset −1.04 eV, dipole +1.02 eV and work of separation 1.04 J/m², with a bare ionisation energy of 7.29 eV for ZnSiN₂ and Si–O nearest across (its joined cell's furthest atom, of O, moved 1.71 Å; less sure, for a rearranged joined cell)"], "bonding": "shortest distance across 1.79 Å (Si–O, the film's atom first); contacts within 1.17 times their covalent radii and 0.7 Å of both atoms' shortest: Si–O 2.5 per nm² at 1.79 Å, Zn–O 2.5 per nm² at 2.12–2.13 Å, N–Ca 5.0 per nm² at 2.39–2.67 Å, Zn–Ca 1.2 per nm² at 2.82 Å", "structure": {"cell_A": [[5.006, 0.0, 0.0], [0.0, 16.089, 0.0], [0.0, 0.0, 50.4]], "symbols": "O O Ca Ca C C O O O O O O Ca Ca C C O O O O O O Ca Ca C C O O O O O O Ca Ca C C O O O O O O Ca Ca C C O O O O O O Ca Ca C C O O O O O O Ca Ca C C O O O O O O Ca Ca C C O O O O O O Ca Ca C C O O O O O O Ca Ca C C O O O O O O Ca Ca C C O O O O O O Ca Ca C C O O O O N Si Zn N N Zn Si N N Si Zn N N Zn Si N N Si Zn N N Zn Si N N Si Zn N N Zn Si N N Si Zn N N Zn Si N N Si Zn N N Zn Si N N Si Zn N N Zn Si N N Si Zn N N Zn Si N N Si Zn N N Zn Si N N Si Zn N N Zn Si N N Si Zn N N Zn Si N N Si Zn N N Zn Si N N Si Zn N N Zn Si N N Si Zn N N Zn Si N N Si Zn N N Zn Si N N Si Zn N N Zn Si N N Si Zn N N Zn Si N N Si Zn N N Zn Si N", "substrate_atoms": 120, "positions_from_the_learned_potential_A": [[4.18, 1.81, 7.47], [0.81, 5.83, 7.47], [2.48, 4.45, 8.22], [2.52, 0.43, 8.22], [0.02, 6.56, 8.14], [4.97, 2.53, 8.14], [3.74, 6.44, 8.05], [1.25, 2.42, 8.05], [0.5, 7.47, 8.94], [4.49, 3.44, 8.95], [1.89, 4.85, 10.42], [3.11, 0.83, 10.42], [0.0, 7.7, 11.19], [5.0, 3.68, 11.19], [2.49, 1.65, 11.2], [2.51, 5.67, 11.2], [1.21, 1.68, 11.2], [3.79, 5.7, 11.21], [3.16, 2.43, 11.97], [1.84, 6.45, 11.97], [4.36, 7.95, 13.44], [0.65, 3.93, 13.44], [2.5, 2.72, 14.22], [2.5, 6.74, 14.22], [0.0, 4.73, 14.22], [0.0, 0.71, 14.22], [3.72, 4.73, 14.22], [1.29, 0.71, 14.22], [0.65, 5.53, 15.0], [4.36, 1.51, 15.0], [1.86, 3.02, 16.46], [3.15, 7.04, 16.46], [0.0, 5.84, 17.23], [0.0, 1.81, 17.23], [2.5, 7.85, 17.23], [2.5, 3.82, 17.23], [1.21, 7.85, 17.23], [3.79, 3.82, 17.23], [3.15, 0.61, 18.01], [1.86, 4.63, 18.01], [4.37, 6.02, 19.54], [0.66, 2.06, 19.43], [2.57, 0.86, 20.22], [2.45, 4.9, 20.32], [0.06, 2.79, 20.28], [0.0, 6.9, 20.21], [3.79, 2.92, 20.26], [1.28, 6.96, 20.11], [0.76, 3.4, 21.18], [4.38, 7.71, 20.99], [2.34, 0.62, 22.55], [3.42, 5.58, 22.65], [0.09, 3.89, 23.32], [0.08, 0.06, 23.21], [2.33, 6.08, 23.11], [2.46, 1.69, 23.26], [1.21, 5.72, 22.61], [3.53, 2.35, 23.23], [2.33, 6.97, 24.04], [1.43, 2.02, 23.98], [4.18, 9.86, 7.47], [0.81, 13.87, 7.47], [2.48, 12.49, 8.22], [2.52, 8.47, 8.22], [0.02, 14.6, 8.14], [4.97, 10.58, 8.14], [3.74, 14.49, 8.05], [1.25, 10.46, 8.05], [0.5, 15.52, 8.94], [4.49, 11.49, 8.95], [1.89, 12.9, 10.42], [3.11, 8.87, 10.42], [0.0, 15.75, 11.19], [5.0, 11.73, 11.19], [2.49, 9.69, 11.2], [2.51, 13.71, 11.2], [1.21, 9.72, 11.2], [3.79, 13.74, 11.21], [3.16, 10.47, 11.97], [1.84, 14.49, 11.97], [4.36, 15.99, 13.44], [0.65, 11.97, 13.44], [2.5, 10.76, 14.22], [2.5, 14.79, 14.22], [0.0, 12.77, 14.22], [0.0, 8.75, 14.22], [3.72, 12.77, 14.22], [1.29, 8.75, 14.22], [0.65, 13.58, 15.0], [4.36, 9.56, 15.0], [1.86, 11.06, 16.46], [3.15, 15.09, 16.46], [0.0, 13.88, 17.23], [0.0, 9.86, 17.23], [2.5, 15.89, 17.23], [2.5, 11.87, 17.23], [1.21, 15.89, 17.23], [3.79, 11.87, 17.23], [3.15, 8.65, 18.01], [1.86, 12.67, 18.01], [4.39, 14.24, 19.48], [0.65, 10.16, 19.47], [2.48, 8.95, 20.3], [2.55, 12.95, 20.21], [0.03, 10.95, 20.27], [0.1, 15.02, 20.2], [3.75, 10.92, 20.35], [1.38, 14.94, 20.16], [0.68, 11.77, 21.01], [4.55, 15.9, 20.95], [1.45, 9.32, 22.6], [3.39, 13.4, 22.3], [4.79, 11.79, 23.22], [4.79, 7.61, 23.31], [2.85, 13.94, 23.32], [2.33, 10.03, 23.18], [1.63, 14.1, 23.48], [3.57, 9.67, 23.18], [3.82, 14.29, 24.23], [2.02, 11.19, 23.68], [4.46, 14.07, 42.93], [3.86, 12.62, 42.44], [1.33, 14.04, 42.65], [2.23, 12.28, 42.55], [4.72, 0.88, 41.38], [3.93, 15.12, 41.3], [1.45, 0.81, 41.21], [1.91, 15.22, 41.04], [1.9, 12.53, 39.81], [1.43, 14.23, 39.66], [3.94, 12.4, 39.6], [4.69, 14.31, 39.51], [2.19, 14.92, 38.26], [1.44, 0.74, 38.11], [3.93, 14.99, 38.11], [4.41, 0.6, 37.95], [4.41, 14.0, 36.73], [3.93, 12.31, 36.57], [1.44, 14.14, 36.55], [2.2, 12.23, 36.41], [4.7, 0.89, 35.17], [3.94, 15.07, 35.02], [1.43, 0.81, 35.01], [1.9, 15.21, 34.85], [1.9, 12.52, 33.63], [1.43, 14.22, 33.47], [3.94, 12.39, 33.46], [4.7, 14.3, 33.31], [2.2, 14.91, 32.08], [1.44, 0.74, 31.93], [3.93, 14.99, 31.91], [4.41, 0.6, 31.75], [4.39, 14.01, 30.53], [3.93, 12.32, 30.37], [1.42, 14.15, 30.38], [2.19, 12.24, 30.22], [4.67, 0.91, 28.95], [3.89, 15.08, 28.8], [1.4, 0.82, 28.83], [1.83, 15.2, 28.72], [1.89, 12.55, 27.42], [1.36, 14.26, 27.28], [3.93, 12.44, 27.2], [4.62, 14.28, 27.06], [2.1, 15.1, 26.04], [1.27, 0.77, 25.87], [3.74, 15.13, 25.8], [4.39, 0.57, 25.5], [4.46, 3.34, 42.93], [3.86, 1.9, 42.44], [1.33, 3.32, 42.65], [2.23, 1.55, 42.55], [4.72, 6.24, 41.38], [3.93, 4.39, 41.3], [1.45, 6.17, 41.21], [1.91, 4.49, 41.04], [1.9, 1.8, 39.81], [1.43, 3.5, 39.66], [3.94, 1.68, 39.6], [4.69, 3.58, 39.51], [2.19, 4.19, 38.26], [1.44, 6.1, 38.11], [3.93, 4.27, 38.11], [4.41, 5.96, 37.95], [4.41, 3.28, 36.73], [3.93, 1.59, 36.57], [1.44, 3.42, 36.55], [2.2, 1.51, 36.41], [4.7, 6.25, 35.17], [3.94, 4.34, 35.02], [1.43, 6.17, 35.01], [1.9, 4.48, 34.85], [1.9, 1.8, 33.63], [1.43, 3.49, 33.47], [3.94, 1.66, 33.46], [4.7, 3.57, 33.31], [2.2, 4.19, 32.08], [1.44, 6.1, 31.93], [3.93, 4.27, 31.91], [4.41, 5.96, 31.75], [4.41, 3.27, 30.54], [3.92, 1.58, 30.36], [1.44, 3.41, 30.37], [2.18, 1.51, 30.22], [4.72, 6.26, 28.97], [3.97, 4.33, 28.9], [1.46, 6.18, 28.83], [1.93, 4.49, 28.69], [1.92, 1.84, 27.46], [1.49, 3.51, 27.29], [3.92, 1.63, 27.1], [4.75, 3.55, 27.12], [2.28, 4.3, 25.95], [1.52, 6.14, 25.78], [3.9, 4.61, 26.12], [4.6, 5.98, 25.5], [4.46, 8.71, 42.93], [3.86, 7.26, 42.44], [1.33, 8.68, 42.65], [2.23, 6.92, 42.55], [4.72, 11.6, 41.38], [3.93, 9.76, 41.3], [1.45, 11.54, 41.21], [1.91, 9.85, 41.04], [1.9, 7.16, 39.81], [1.43, 8.87, 39.66], [3.94, 7.04, 39.6], [4.69, 8.95, 39.51], [2.19, 9.56, 38.26], [1.44, 11.46, 38.11], [3.93, 9.63, 38.11], [4.41, 11.32, 37.95], [4.41, 8.64, 36.73], [3.93, 6.95, 36.57], [1.44, 8.78, 36.55], [2.2, 6.87, 36.41], [4.7, 11.62, 35.17], [3.94, 9.71, 35.02], [1.43, 11.54, 35.01], [1.9, 9.84, 34.85], [1.9, 7.16, 33.63], [1.43, 8.86, 33.47], [3.94, 7.02, 33.46], [4.7, 8.94, 33.31], [2.2, 9.55, 32.08], [1.44, 11.46, 31.93], [3.93, 9.63, 31.91], [4.41, 11.32, 31.75], [4.42, 8.64, 30.54], [3.95, 6.95, 30.37], [1.45, 8.79, 30.38], [2.21, 6.88, 30.23], [4.69, 11.62, 28.97], [3.96, 9.73, 28.9], [1.43, 11.57, 28.81], [1.92, 9.86, 28.7], [1.98, 7.17, 27.47], [1.52, 8.86, 27.32], [4.01, 7.06, 27.2], [4.79, 8.89, 27.12], [2.31, 9.56, 25.99], [1.5, 11.38, 25.77], [3.93, 9.92, 26.08], [4.56, 11.36, 25.58]], "relaxed_positions_A": [[4.18, 1.81, 7.47], [0.81, 5.83, 7.47], [2.48, 4.45, 8.22], [2.52, 0.43, 8.22], [0.02, 6.56, 8.14], [4.97, 2.53, 8.14], [3.74, 6.44, 8.05], [1.25, 2.42, 8.05], [0.5, 7.47, 8.94], [4.49, 3.44, 8.95], [1.89, 4.85, 10.42], [3.11, 0.83, 10.42], [0.0, 7.7, 11.19], [5.0, 3.68, 11.19], [2.49, 1.65, 11.2], [2.51, 5.67, 11.2], [1.21, 1.68, 11.2], [3.79, 5.7, 11.21], [3.16, 2.43, 11.97], [1.84, 6.45, 11.97], [4.36, 7.95, 13.44], [0.65, 3.93, 13.44], [2.5, 2.72, 14.22], [2.5, 6.74, 14.22], [0.0, 4.73, 14.22], [0.0, 0.71, 14.22], [3.72, 4.73, 14.22], [1.29, 0.71, 14.22], [0.65, 5.53, 15.0], [4.36, 1.51, 15.0], [1.86, 3.02, 16.46], [3.15, 7.04, 16.46], [0.0, 5.84, 17.23], [0.0, 1.81, 17.23], [2.5, 7.85, 17.23], [2.5, 3.82, 17.23], [1.21, 7.85, 17.23], [3.79, 3.82, 17.23], [3.15, 0.61, 18.01], [1.86, 4.63, 18.01], [4.47, 6.01, 19.49], [0.74, 1.9, 19.4], [2.76, 1.0, 20.34], [2.57, 4.97, 20.25], [0.31, 2.72, 20.29], [0.02, 6.93, 20.23], [4.08, 3.06, 20.33], [1.3, 7.03, 20.22], [1.18, 3.14, 21.15], [4.29, 7.7, 20.94], [3.9, 1.75, 22.79], [2.61, 5.63, 22.5], [0.68, 3.62, 23.39], [0.3, -0.03, 23.31], [1.53, 6.12, 23.0], [3.17, 2.18, 23.74], [0.39, 5.69, 22.6], [3.67, 3.27, 24.34], [1.59, 7.0, 23.94], [1.96, 1.81, 23.93], [4.18, 9.86, 7.47], [0.81, 13.87, 7.47], [2.48, 12.49, 8.22], [2.52, 8.47, 8.22], [0.02, 14.6, 8.14], [4.97, 10.58, 8.14], [3.74, 14.49, 8.05], [1.25, 10.46, 8.05], [0.5, 15.52, 8.94], [4.49, 11.49, 8.95], [1.89, 12.9, 10.42], [3.11, 8.87, 10.42], [0.0, 15.75, 11.19], [5.0, 11.73, 11.19], [2.49, 9.69, 11.2], [2.51, 13.71, 11.2], [1.21, 9.72, 11.2], [3.79, 13.74, 11.21], [3.16, 10.47, 11.97], [1.84, 14.49, 11.97], [4.36, 15.99, 13.44], [0.65, 11.97, 13.44], [2.5, 10.76, 14.22], [2.5, 14.79, 14.22], [0.0, 12.77, 14.22], [0.0, 8.75, 14.22], [3.72, 12.77, 14.22], [1.29, 8.75, 14.22], [0.65, 13.58, 15.0], [4.36, 9.56, 15.0], [1.86, 11.06, 16.46], [3.15, 15.09, 16.46], [0.0, 13.88, 17.23], [0.0, 9.86, 17.23], [2.5, 15.89, 17.23], [2.5, 11.87, 17.23], [1.21, 15.89, 17.23], [3.79, 11.87, 17.23], [3.15, 8.65, 18.01], [1.86, 12.67, 18.01], [4.5, 14.24, 19.5], [0.62, 10.17, 19.45], [2.5, 9.0, 20.28], [2.56, 13.01, 20.16], [0.06, 10.98, 20.28], [0.21, 15.04, 20.21], [3.77, 10.99, 20.41], [1.48, 15.07, 20.09], [0.76, 11.75, 21.02], [4.64, 15.83, 21.06], [0.39, 9.41, 23.11], [3.29, 13.32, 22.29], [4.08, 11.34, 23.11], [4.0, 7.39, 23.42], [3.12, 14.27, 23.1], [1.52, 9.98, 23.17], [2.35, 15.23, 22.92], [2.6, 9.44, 22.68], [3.94, 14.24, 24.18], [1.62, 11.2, 23.63], [4.08, 14.02, 42.85], [3.48, 12.57, 42.36], [0.95, 13.99, 42.56], [1.85, 12.23, 42.47], [4.34, 0.83, 41.3], [3.55, 15.07, 41.22], [1.07, 0.76, 41.13], [1.53, 15.17, 40.96], [1.52, 12.48, 39.72], [1.04, 14.18, 39.58], [3.56, 12.35, 39.52], [4.31, 14.26, 39.43], [1.81, 14.87, 38.18], [1.06, 0.69, 38.03], [3.55, 14.94, 38.03], [4.03, 0.55, 37.86], [4.03, 13.95, 36.65], [3.55, 12.26, 36.49], [1.06, 14.09, 36.47], [1.81, 12.18, 36.32], [4.32, 0.84, 35.09], [3.56, 15.02, 34.94], [1.05, 0.76, 34.93], [1.52, 15.16, 34.77], [1.52, 12.47, 33.55], [1.05, 14.17, 33.39], [3.56, 12.34, 33.38], [4.32, 14.25, 33.23], [1.82, 14.86, 31.99], [1.06, 0.68, 31.84], [3.55, 14.94, 31.83], [4.03, 0.55, 31.67], [4.03, 13.96, 30.44], [3.56, 12.27, 30.28], [1.06, 14.11, 30.27], [1.82, 12.19, 30.12], [4.32, 0.85, 28.89], [3.57, 15.02, 28.72], [1.05, 0.78, 28.76], [1.52, 15.17, 28.57], [1.55, 12.49, 27.32], [1.08, 14.19, 27.15], [3.59, 12.4, 27.11], [4.35, 14.24, 26.96], [1.85, 14.95, 25.81], [1.05, 0.68, 25.93], [3.54, 15.11, 25.7], [4.18, 0.57, 25.45], [4.08, 3.29, 42.85], [3.48, 1.84, 42.36], [0.95, 3.27, 42.56], [1.85, 1.5, 42.47], [4.34, 6.19, 41.3], [3.55, 4.34, 41.22], [1.07, 6.12, 41.13], [1.53, 4.44, 40.96], [1.52, 1.75, 39.72], [1.04, 3.45, 39.58], [3.56, 1.62, 39.52], [4.31, 3.53, 39.43], [1.81, 4.14, 38.18], [1.06, 6.05, 38.03], [3.55, 4.22, 38.03], [4.03, 5.91, 37.86], [4.03, 3.23, 36.65], [3.55, 1.54, 36.49], [1.06, 3.37, 36.47], [1.81, 1.46, 36.32], [4.32, 6.2, 35.09], [3.56, 4.29, 34.94], [1.05, 6.12, 34.93], [1.52, 4.43, 34.77], [1.52, 1.75, 33.55], [1.05, 3.44, 33.39], [3.56, 1.61, 33.38], [4.32, 3.52, 33.23], [1.82, 4.14, 31.99], [1.06, 6.05, 31.84], [3.55, 4.22, 31.83], [4.03, 5.91, 31.67], [4.02, 3.23, 30.45], [3.55, 1.54, 30.29], [1.05, 3.37, 30.28], [1.81, 1.46, 30.16], [4.3, 6.2, 28.89], [3.53, 4.29, 28.76], [1.03, 6.12, 28.76], [1.49, 4.44, 28.59], [1.55, 1.82, 27.42], [0.99, 3.49, 27.18], [3.58, 1.61, 27.09], [4.25, 3.51, 27.02], [1.7, 4.2, 25.79], [0.94, 6.07, 25.75], [3.4, 4.35, 25.74], [4.01, 5.89, 25.42], [4.08, 8.65, 42.85], [3.48, 7.21, 42.36], [0.95, 8.63, 42.56], [1.85, 6.86, 42.47], [4.34, 11.55, 41.3], [3.55, 9.7, 41.22], [1.07, 11.49, 41.13], [1.53, 9.8, 40.96], [1.52, 7.11, 39.72], [1.04, 8.82, 39.58], [3.56, 6.99, 39.52], [4.31, 8.89, 39.43], [1.81, 9.5, 38.18], [1.06, 11.41, 38.03], [3.55, 9.58, 38.03], [4.03, 11.27, 37.86], [4.03, 8.59, 36.65], [3.55, 6.9, 36.49], [1.06, 8.73, 36.47], [1.81, 6.82, 36.32], [4.32, 11.57, 35.09], [3.56, 9.65, 34.94], [1.05, 11.49, 34.93], [1.52, 9.79, 34.77], [1.52, 7.11, 33.55], [1.05, 8.8, 33.39], [3.56, 6.97, 33.38], [4.32, 8.88, 33.23], [1.82, 9.5, 31.99], [1.06, 11.41, 31.84], [3.55, 9.58, 31.83], [4.03, 11.27, 31.67], [4.03, 8.58, 30.46], [3.54, 6.89, 30.29], [1.06, 8.73, 30.3], [1.8, 6.82, 30.14], [4.33, 11.57, 28.88], [3.58, 9.66, 28.83], [1.06, 11.5, 28.72], [1.54, 9.8, 28.61], [1.54, 7.1, 27.39], [1.1, 8.78, 27.24], [3.55, 6.91, 27.09], [4.37, 8.81, 27.06], [1.9, 9.5, 25.91], [1.07, 11.33, 25.67], [3.5, 9.85, 26.06], [4.12, 11.27, 25.49]], "largest_force_eV_per_A": 0.042}, "notes_on_the_results": {"warnings": ["The joined cell has rearranged, moving an atom of O in CaCO₃ by 2.1 Å, and another search could end elsewhere."]}, "run_times": ["structure search with the learned potential PET-MAD and D3 (264 atoms): 795 s on 16 vCPUs (Intel Xeon).", "r²SCAN+rVV10 potentials and edges of a bulk crystal in our DFT code, 2 runs (10 to 16 atoms): 5 to 12 s each on 16 vCPUs (AMD EPYC, Intel Xeon).", "HSE06 band edges of a bulk crystal in our DFT code, 2 runs (10 to 16 atoms): 6 to 12 s each on 16 vCPUs (AMD EPYC, Intel Xeon).", "r²SCAN+rVV10 relaxation of a slab in our DFT code, 6 runs (120 to 264 atoms): 164 to 3,231 s each on 16 vCPUs (Intel Xeon).", "r²SCAN+rVV10 single point of a slab in our DFT code, 5 runs (120 to 264 atoms): 84 to 473 s each on 16 vCPUs (Intel Xeon)."]}